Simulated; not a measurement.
{"formula": "Zr5Mn4Rh", "space_group": "P4/mmm", "property": "magnetic ground state among collinear orders", "method": {"name": "r²SCAN", "program": "dft", "known_error": "On metals of V to Ni other than oxides and halides in our tests, it told rightly whether a magnet has a net moment or is an antiferromagnet in 82 of 96, made strong magnets' net moments 14% too large on average, and gave moments to 13 of 22 that have no magnetic order. Its competing phases and elements may have used any of our builds. Put on one zero, their energies agreed within 0.13 meV per atom in nine of ten, but about one magnetic run in fifty ended in another state."}, "notes": ["The moments are spins alone, and a site's is that within a sphere whose radius is about 0.4 of its atom's shortest bond.", "A label such as Zr1 counts that element's sites, in the structure's order.", "Plain r²SCAN's moments in the antiferromagnetic metals that we tested were about right where the measured ones are large, but 1 to 2 μB too high where those are about 2 μB or less. Plain r²SCAN also gives moments, small or large, to many metals that have no magnetic order.", "r²SCAN's large moments on Mn made several metals' volumes over 5% too large in our tests."], "caution": "Some of these results are doubtful; see the notes after them.", "values": {"magnetic_order": "antiferromagnetic", "kind_of_order_is_decided_in_this_method": false, "net_moment_μB_per_formula_unit": 0.0, "site_moments_μB": {"Zr1": [0.62, -0.62], "Zr2": [0.64, -0.64], "Zr3": [0.42, -0.42], "Mn1": [3.7, -3.7], "Mn2": [3.53, -3.53]}, "list_of_orders": [{"order": "parallel spins on Mn1 and Mn2 with Zr1 and Zr2 opposed", "energy_meV_per_magnetic_atom": 0}, {"order": "the ground state's order (spins opposed in none of the Mn1–Mn1 pairs at 3.23 Å, none at 3.64 Å, none of the Mn1–Mn2 pairs at 3.72 Å and all of the Mn2–Mn2 pairs at 6.83 Å)", "energy_meV_per_magnetic_atom": 0.6}, {"order": "spins opposed in none of the Mn1–Mn1 pairs at 3.23 Å, all at 3.64 Å, none of the Mn1–Mn2 pairs at 3.72 Å and all of the Mn2–Mn2 pairs at 6.83 Å", "energy_meV_per_magnetic_atom": 2.9}, {"order": "spins opposed in all of the Mn1–Mn1 pairs at 3.23 Å, all at 3.64 Å, all of the Mn1–Mn2 pairs at 3.72 Å and none of the Mn2–Mn2 pairs at 6.83 Å", "energy_meV_per_magnetic_atom": 323}]}, "structure": {"cell": {"a": 3.235, "c": 17.837}, "sites": [["Zr", "1a", 0, 0, 0], ["Zr", "2g", 0, 0, 0.2057], ["Zr", "2g", 0, 0, 0.4064], ["Mn", "2h", 0.5, 0.5, 0.1015], ["Mn", "2h", 0.5, 0.5, 0.3093], ["Rh", "1d", 0.5, 0.5, 0.5]], "relaxed_in": "r²SCAN", "starting_structure": "a guess, made by putting other elements into a known structure and scaling its cell"}, "ground_state": {"method": "r²SCAN", "program": "dft", "energy_above_hull_meV_per_atom": 106}, "notes_on_the_results": {"notes": ["By their coarse meshes of k-points, the list's energies can be several meV off.", "The magnetic order is undecided, since the lowest states are too close to rank with confidence. One of them has a net moment of 9.9 μB per formula unit, and the values are for another. Spins are parallel out to 6.47 Å, and opposed in all of the Mn2–Mn2 pairs at 6.80 Å and in none of the Mn1–Mn1 pairs at 7.23 Å.", "This is the lowest state found from 34 collinear starts. The list's distances and energies, per Mn, are from rougher runs with fewer k-points, on the structure relaxed from parallel spins. With the two compared states relaxed and with the full k-points, this state lies 0.3 meV per Mn below the state whose large Mn spins are parallel. The list leaves out further states, from +3.8 up."]}}